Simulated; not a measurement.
{"formula": "Sc3Mg3PdGe2", "space_group": "P-62m", "property": "orbital make-up of the electronic states", "method": {"name": "r²SCAN, with Löwdin's projections of the states", "program": "our DFT code", "known_error": "In our tests on 61 crystals, our DFT code and VASP agreed within 0.05 eV on a centre and 1 point on a share nine times in ten, but another choice of orbitals often changes a share by 10 to 60% of itself, and typically moves a centre by 0.1 eV, or by 0.3 for an early metal's d and 0.7 for a metal's p."}, "notes": ["Our DFT code projects the states on free atoms' orbitals, made orthogonal by Löwdin's method, and our own script averages over energy, so counts and shares are approximate.", "A shell's centre is the mean energy of the middle 80% of its filled states, over all its element's atoms, and its marks are the means around their 10% and 90% points. Its count includes its share of the bonds, so a formally empty shell has one too.", "Energies are from the Fermi level, and states are counted down to −12 eV, or −17 for Sc 3d, Ge 4s and Ge 4p. A shell may have gaps between its marks, so its centre is a mean and needn't be a level. Weight in a distant band can pull a mark far out, and the centre too.", "Densities of states are of both spins, and are converged to about 5%, except beside narrow peaks and in dips. Those at the Fermi level are averaged over about 0.1 eV, so beside a steep edge they take in its tail.", "The rest of the states lies in shells that aren't named, such as most elements' outer s, or in no orbital, as between the atoms. Most metals' empty p shells aren't projected on, so their neighbours' counts and shares take in part of that weight.", "The d shell of Sc is wide enough to take in part of the neighbours' states, so its weight in the filled states and at the Fermi level can be too high."], "values": {"filled_shells": {"Sc 3d": {"electrons_per_atom": 1.9, "centre_eV": -1.74, "lower_mark_eV": -5.0, "upper_mark_eV": -0.4}, "Pd 4d": {"electrons_per_atom": 9.5, "centre_eV": -3.49, "lower_mark_eV": -4.1, "upper_mark_eV": -2.8}, "Ge 4s": {"electrons_per_atom": 1.5, "centre_eV": -8.78, "lower_mark_eV": -9.6, "upper_mark_eV": -5.7}, "Ge 4p": {"electrons_per_atom": 3.8, "centre_eV": -2.53, "lower_mark_eV": -4.4, "upper_mark_eV": -1.0}}, "states_at_the_fermi_level_per_eV_per_atom": 0.25, "mean_states_per_eV_per_atom_in_ranges_from_the_fermi_level": {"−1.5 to 0 eV": 0.47, "−0.3 to 0 eV": 0.28, "0 to 0.3 eV": 0.3, "0 to 1.5 eV": 0.65}, "shares_at_the_fermi_level_percent": {"Sc 3d": 60, "Ge 4p": 11, "Pd 4d": 2, "the rest": 27}, "states_at_the_fermi_level_per_eV_per_atom_of_its_element": {"Sc 3d": 0.44, "Pd 4d": 0.044, "Ge 4s": 0.003, "Ge 4p": 0.12}}, "structure": {"cell": {"a": 7.03, "c": 4.04}, "sites": [["Sc", "3f", 0.4184, 0, 0], ["Mg", "3g", 0.7541, 0, 0.5], ["Pd", "1a", 0, 0, 0], ["Ge", "2d", "1/3", "2/3", 0.5]], "relaxed_in": "r²SCAN", "starting_structure": "a guess, made by putting other elements into another crystal's structure, and relaxing or resizing it with learned potentials"}, "ground_state": {"method": "r²SCAN", "program": "our DFT code", "energy_above_hull_meV_per_atom": 0, "magnetic_order": "none"}, "notes_on_the_results": {"notes": ["Within 1.5 eV of the Fermi level the density of states, per eV and atom and averaged over about 0.1 eV, is highest (1.22) at +1.05 eV. It stays above half of that from +0.63 to +1.38 eV. Within 1.5 eV of the Fermi level it is lowest (0.24) at −0.05 eV."]}, "run_times": {"this_property": ["Our DFT code, r²SCAN single point with density of states (9 atoms, 324 k-points, 1,936-point k-mesh for the density of states): 17 s on 16 vCPUs (AMD EPYC)."]}}